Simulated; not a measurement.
{"property": "how strain changes a point defect's energies", "host": "bixbyite In2O3", "formula": "In2O3", "defect": "a vacancy of O paired with an interstitial H", "symbol": "v_O–H_i", "method": "Plane-wave PAW DFT, in a supercell of 160 sites with one k-point away from Γ, Gaussian smearing of 0.01 eV and no symmetry, at 0 K and without vibrations, dispersion or spin–orbit coupling. Each charge starts from its own lowest site, structure and spin, which a search of many sites, rebonded shapes and random moves had found in r²SCAN and HSE06, without strain and with an older build. HSE06 relaxed the atoms to 0.005 eV/Å without strain, and to 0.01 at each strain of the series. DD-r²SCAN and r²SCAN each moved the atoms again, without strain. Each method has its own lattice and elastic constants, and its cutoff's middle is 510 eV in HSE06, 570 eV in DD-r²SCAN and 570 eV in r²SCAN. DD-r²SCAN is a dielectric-dependent global hybrid on r²SCAN, whose 23.2% of exact exchange is the inverse of r²SCAN's optical permittivity. Each relaxed cell was searched for lower electronic states. A strained one starts from the unstrained structure and magnetic order, so another form may come lower under strain. Dipoles come from the stress less the perfect supercell's, averaged over the defect's own symmetry. Charged formation energies have Kumagai and Oba's correction, with r²SCAN's static permittivity and its slope in the strain. Their dipoles take the band edge's own slope, in place of the program's estimated offset.", "known_error": "Against measurements, and as a share of their mean size, HSE06 missed the volumes of 12 dopants in Si, Ge, GaAs and diamond by 20% on average, the pressure shifts of 16 levels in Si, Ge, GaAs and InP by 19%, and the traceless dipoles of 6 defects in Si and diamond by 26%, with every clear sign right. Most of those levels' shifts are largely the band's own. No other host was checked, and so no oxide or nitride.", "definitions": "Strain and stress are positive in tension. The conventional cell's a lies along x and its b in the plane of x and y, and tensors are listed as xx, yy, zz, yz, xz and xy. The elastic dipole is minus the formation energy's slope in the strain, with the atoms' chemical potentials fixed. The relaxation volume is that energy's slope in the pressure, where 1 Å³ is 6.24 meV/GPa. It's the crystal's change of volume at a fixed number of sites. An atom's listed neighbours are only its nearest, and may leave out bonds that are over about a tenth longer. So these volumes and the series leave out the new site that a vacancy's atom may take elsewhere, which its formation volume and enthalpy would include. A charged defect's values depend on where its electrons go, and have the Fermi level tied to the valence band's top unless they name the conduction band. Where a strain splits either edge, dipoles and slopes take its mean, while the series takes the highest valence state and the lowest conduction one. Under biaxial strain the crystal is a film on the named plane with a free face, and under uniaxial stress a bar along the named direction with free sides, both by linear elasticity. Planes or directions that are alike in HSE06 are listed apart where another method tells them apart. They may be alike only by chance. Otherwise that method's state has less symmetry, or a slight distortion was averaged away in HSE06, and then which of them is singled out is arbitrary. Slopes are for the printed orientation under each equivalent plane or direction. The series takes at each sign the one that lowers the energy most, as if the defect could turn. The values hold only for the printed form and its copies under the host's symmetry. Any form on an unlike site or along an unlike bond wasn't strained, though it can lie close in energy and have slopes of the other sign.", "notes": ["At the charge +3: In the search this pair lay above its separated parts at every Fermi level, so it isn't bound, and would last only while they can't move.", "By the search it can also take the charge +1, at which it wasn't strained.", "In HSE06 the correction for the charge's images gives +3 Å³ of the relaxation volume of the charge +3, which is less sure for that."], "host_crystal": {"space_group": "Ia-3", "a_b_c_Å": {"HSE06": [10.139, 10.139, 10.139], "DD-r²SCAN": [10.079, 10.079, 10.079], "r²SCAN": [10.157, 10.157, 10.157]}, "volume_per_atom_Å3": {"HSE06": 13.03, "DD-r²SCAN": 12.8, "r²SCAN": 13.1}, "bulk_modulus_GPa": {"HSE06": 171, "DD-r²SCAN": 186, "r²SCAN": 169}, "elastic_constants_in_HSE06_GPa": {"C11": 260, "C12": 127, "C44": 67}, "band_gap_eV": {"HSE06": 2.64, "DD-r²SCAN": 3.67, "r²SCAN": 1.67}, "gap_under_pressure_meV_per_GPa": {"HSE06": 37.1, "DD-r²SCAN": 35.6, "r²SCAN": 33.7}, "dipole_to_add_per_unit_charge_for_the_conduction_band_in_HSE06_eV": [6.3, 6.3, 6.3, 0.0, 0.0, 0.0]}, "states": [{"charge": 3, "net_spin_μB": 0, "structure_in_HSE06": {"point_group_within_0.1_Å": "1", "in_words": "One H lies between the sites, with 1 O at 0.98 Å. A site of O, which in the perfect crystal has 4 neighbours at a mean 2.18 Å, is empty, with 4 In at 2.33 to 2.50 Å from its middle. The host's other largest moves are O by 0.39 Å.", "nearest_atoms_Å": ["H -1.08 -0.87 0.75", "O -1.50 -1.54 1.33", "In 2.29 1.92 -2.44", "In -0.45 -0.45 -2.02", "In -0.49 1.92 0.72", "In 1.97 -0.90 0.76"]}, "Bader_charges_and_volumes_in_HSE06": "H +0.61 e and 1.4 Å³; the perfect host's In +1.97 e and 12.1 Å³; the perfect host's O -1.32 e and 13.6 Å³", "elastic_dipole_eV": {"HSE06": [11.1, 9.5, 9.5, -1.1, -1.6, -1.5], "DD-r²SCAN": [11.3, 9.7, 9.8, -1.0, -1.3, -1.8], "r²SCAN": [11.4, 9.7, 9.7, -0.9, -1.2, -1.5]}, "relaxation_volume_Å3": {"HSE06": 9.4, "DD-r²SCAN": 8.8, "r²SCAN": 9.7}, "relaxation_volume_with_the_Fermi_level_at_the_conduction_band_Å3": {"HSE06": 27.2, "DD-r²SCAN": 25.9, "r²SCAN": 25.9}, "slopes_of_the_formation_energy": {"meV_per_%_of_biaxial_strain": {"(0 0 1), (0 1 0)": {"HSE06": -113, "DD-r²SCAN": -112, "r²SCAN": -114}, "(1 0 0)": {"HSE06": -81, "DD-r²SCAN": -80, "r²SCAN": -81}}, "meV_per_%_of_strain_under_uniaxial_stress": {"[1 1 0]": {"HSE06": -18, "DD-r²SCAN": -15, "r²SCAN": -19}, "[1 -1 0], [1 0 -1]": {"HSE06": -59, "DD-r²SCAN": -59, "r²SCAN": -57}, "[1 0 1]": {"HSE06": -17, "DD-r²SCAN": -22, "r²SCAN": -22}, "[0 1 -1]": {"HSE06": -42, "DD-r²SCAN": -41, "r²SCAN": -40}, "[0 1 1]": {"HSE06": -13, "DD-r²SCAN": -15, "r²SCAN": -16}}}}], "agreement_of_the_methods": "Each of the defect's volumes and slopes has 3 methods. Of the 9 that aren't close to zero, they agree on every sign, and their range is a median 6% of the largest size.", "series_in_HSE06": {"hydrostatic_pressure": {"volume_change_%": [-1.5, 0.0, 1.5], "pressure_GPa": [2.66, 0.0, -2.47], "band_gap_eV": [2.734, 2.637, 2.543], "charge_+3": {"change_in_formation_energy_meV": [147, 0, -149], "the_same_at_the_conduction_band_meV": [436, 0, -432], "mean_distance_from_H_to_its_1_nearest_O_Å": [0.982, 0.982, 0.981], "mean_distance_from_an_empty_site_of_O_to_its_neighbours_Å": [2.381, 2.399, 2.416]}}, "biaxial_strain_on_(0 0 1)_unless_another_is_named": {"strain_%": [-2.0, -1.0, 0.0, 1.0, 2.0], "stress_GPa": [-5.54, -2.7, 0.0, 2.56, 4.99], "volume_change_per_unit_strain": 1.02, "band_gap_eV": [2.72, 2.685, 2.637, 2.558, 2.467], "rise_of_the_valence_top_beyond_its_mean_slope_meV": [38, 15, 0, 13, 33], "charge_+3": {"plane": ["(1 0 0)", "(1 0 0)", null, "(0 0 1)", "(0 0 1)"], "change_in_formation_energy_meV": [230, 116, 0, -82, -164], "the_same_at_the_conduction_band_meV": [478, 259, 0, -321, -675], "mean_distance_from_H_to_its_1_nearest_O_Å": [0.99, 0.985, 0.982, 0.983, 0.983], "mean_distance_from_an_empty_site_of_O_to_its_neighbours_Å": [2.368, 2.383, 2.399, 2.406, 2.414]}}, "uniaxial_stress_along_[1 1 0]_unless_another_is_named": {"strain_%": [-1.0, 0.0, 1.0], "stress_GPa": [-1.81, 0.0, 1.74], "volume_change_per_unit_strain": 0.35, "band_gap_eV": [2.654, 2.637, 2.612], "rise_of_the_valence_top_beyond_its_mean_slope_meV": [5, 0, 3], "charge_+3": {"direction": ["[0 1 1]", null, "[1 0 -1]"], "change_in_formation_energy_meV": [24, 0, -58], "the_same_at_the_conduction_band_meV": [73, 0, -134], "mean_distance_from_H_to_its_1_nearest_O_Å": [0.982, 0.982, 0.983], "mean_distance_from_an_empty_site_of_O_to_its_neighbours_Å": [2.395, 2.399, 2.407]}}}, "run_times": ["HSE06 relaxation and search for lower states of the perfect supercell, in the DFT code (160 atoms): 33 s on one H200.", "HSE06 relaxation and search for lower states, in the DFT code (160 atoms): 39 s on one H200.", "HSE06 relaxations and searches for lower states under strain of the perfect supercell, in the DFT code (160 atoms): 53 s on one H100.", "HSE06 relaxations and searches for lower states under strain of the perfect supercell, in the DFT code, 4 runs (160 atoms): 56 to 116 s each on one H200.", "HSE06 relaxations and searches for lower states under strain, in the DFT code (160 atoms): 216 s on one H200.", "DD-r²SCAN relaxation and search for lower states of the perfect supercell, in the DFT code (160 atoms): 50 s on one H100.", "DD-r²SCAN relaxation and search for lower states, in the DFT code (160 atoms): 50 s on one H100.", "r²SCAN relaxation and search for lower states of the perfect supercell, in the DFT code (160 atoms): 91 s on 16 vCPUs (AMD EPYC).", "r²SCAN relaxation and search for lower states, in the DFT code (160 atoms): 82 s on 16 vCPUs (AMD EPYC)."]}